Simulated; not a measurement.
{"reaction": "Hf(NH2)2Cl2 + NH3 → Hf(NH2)3Cl + HCl", "what": "Protolysis in the gas: the NH2 of NH3 takes the place of Cl on Hf, and that leaves with its H.", "about": "One reaction of two uncharged molecules in the gas. The first is a precursor for atomic layer or chemical vapour deposition, a fragment of one or the product of its earlier exchanges, and the other a co-reactant, etchant, by-product or radical that it may meet. Such reactions run where doses overlap, and are only analogues of those on a surface. The reaction was listed by rule, so the same pair may react faster in another way, and its molecules may never have been made. Each is taken as a monomer, though some, such as BH3 and many of Al's, dimerise. Formulas show which atoms are joined, and no multiple bonds.", "method": {"program": "PySCF 2.15.1, in Gaussian basis sets with density fitting. Elements beyond Kr have scalar-relativistic core potentials, and lighter ones no relativity.", "search": "The learned potential OrbMol-v2 searched each molecule's shapes, conformers and spins. It sought the path from random guesses with the bonds half made, and by drawing the free molecules together, and followed each saddle down on both sides. Isomers of one complex are taken to interconvert freely.", "structures": "The lowest few forms of each molecule and the lowest path's saddles were relaxed in ωB97X-D3(BJ), in def2-TZVP with def2-SVP on C and H. So were that path's intermediates, and the reactants' complex and the deepest one where the potential binds them by over 34 kJ/mol, in one whole spin. That functional also gave the harmonic vibrations (by finite differences), the dipoles, the Mayer bond orders and the Hirshfeld charges, whose free atoms are spherical, spin-restricted Hartree–Fock ones.", "energies": "Single points on those structures in def2-TZVPD, with no counterpoise correction. ωB97M-V is the main method, and each molecule has the spin that is lowest in it. Open shells are unrestricted, and so is a singlet saddle, pair's complex or molecule with a partly filled d shell, where ωB97X-D3(BJ) finds that lower. Those states were tested for stability only in that functional, from which the others start. The d⁰ molecules of Cr, Ru and Os were tested too, unless a doubt says otherwise, but are taken as open shells only where all four functionals prefer that by 8 kJ/mol or more, since exact exchange favours it. Other singlet molecules are restricted and untested. r²SCAN has no exact exchange, and usually puts barriers too low. Spin–orbit coupling is left out, but for the levels of free O, OH and halogen atoms, which are from separate first-order PBE0 runs in our DFT code.", "CCSD(T)": "On restricted Hartree–Fock orbitals with a frozen core, in def2-TZVPP, plus MP2's change on going to def2-QZVPP. It isn't extrapolated to a complete basis. Transition metals' outer s and p shells, and the d shells of Ga to Br and In to I, are correlated in these valence bases with no counterpoise correction, which overbinds their saddles and complexes (by up to 26 kJ/mol, or 39%, in a few tests in MP2).", "thermal_terms": "Ideal gases at 1 bar, of rigid rotors with unscaled harmonic vibrations, each in one conformer. The entropy of modes under about 100 cm⁻¹ is damped by Grimme's formula. All the methods share these terms.", "rates": "Transition-state theory from the free reactants over each saddle, with Eckart's tunnelling. That is in series with their meeting, as hard spheres 5 Å across, and with the products' parting, by detailed balance with such a meeting (or for a single product, with its falling apart at kT/h). They're forward rates, in the limit of high pressure, with any complex in a steady state. An error of 10 kJ/mol changes one eightfold at 300 °C. The shared entropies' error can be tenfold too, and isn't in the spread."}, "known_errors": ["Against measurements on small molecules, ωB97M-V missed three of our five marks. Its reaction enthalpies are off by 7 kJ/mol on average (8%) in 27 cases with no transition metal, which passed, and by 20 (24%) in 14 with one, which missed. Its 16 rates of abstraction are off threefold on average, which passed. Its 12 other rates are off twentyfold, and their changes between like cases by 106%, which missed. The worst are its only two of transition metals: Ti(NMe2)4 with NH3 is ten million times too slow, for no known reason, and Fe(CO)4 with H2, which changes spin, 20,000 times too fast. Its 20 activation energies are off by 7 kJ/mol (42%), which missed. In that order CCSD(T), which lacks that Ti case, is off by 6%, 16%, elevenfold, eightfold and 21%. Four more cases have no calculated rate. Nearly all the rates are of silanes and germanes, and none is of Mo, W, Ru, Rh or Ir, nor of an exchange between centres, a silylation, an addition to an oxo or a transfer of O.", "In 47 random cases with a rate, most of them small, a separate search from other random starts gave one over ten times higher in 1 (2%), by 300,000 times, and over ten times lower in 2.", "DFT refines only the potential's lowest saddle for a stage, unless that fails. "], "molecules": {"Hf(NH2)2Cl2": {"spin": "singlet", "reacting_bonds": ["Hf–Cl 2.36 Å, order 1.07"], "charges_e": ["Hf +0.73"], "dipole_D": 3.26, "symmetry_number": 1}, "NH3": {"spin": "singlet", "reacting_bonds": ["H–N 1.01 Å, order 1.00"], "dipole_D": 1.7, "symmetry_number": 3}, "Hf(NH2)3Cl": {"spin": "singlet", "reacting_bonds": ["Hf–N 2.03 Å, order 1.14"], "charges_e": ["Hf +0.75"], "dipole_D": 2.83, "symmetry_number": 3}, "HCl": {"spin": "singlet", "reacting_bonds": ["H–Cl 1.28 Å, order 0.99"], "dipole_D": 1.26, "symmetry_number": 1}}, "reaction_enthalpy_at_298_K_kJ_mol": {"ωB97M-V": 91.2, "PW6B95-D3(BJ)": 95.8, "PBE0-D3(BJ)": 95.3, "r²SCAN-D4": 96.0, "CCSD(T)": 90.2, "range": "5.8 kJ/mol, 6% of their mean size", "signs": "agree"}, "of_which_zero_point_kJ_mol": -10.2, "reaction_entropy_at_298_K_J_mol_K": -8.1, "ωB97M-V_reaction_free_energy_at_1_bar_kJ_mol": {"100 °C": 93.9, "200 °C": 93.9, "300 °C": 93.6, "400 °C": 93.0}, "paths": [{"whole_spin": "singlet", "tries": 76, "path": "The lowest found. A lower one may exist.", "stages": [{"no_barrier": "On the potential the free products can fall together into the reactants' complex with no barrier. ωB97X-D3(BJ) single points at 17 places on that approach, from +1 to -206 kJ/mol over those molecules in their lowest spins, show none over 4 kJ/mol, though one between two of them wouldn't show, and that functional and basis tend to bind more than ωB97M-V does."}], "lowest_complexes_found": [{"what": "the reactants' complex", "enthalpy_over_the_free_reactants_at_298_K_kJ_mol": {"ωB97M-V": -83.7, "PW6B95-D3(BJ)": -76.7, "PBE0-D3(BJ)": -78.6, "r²SCAN-D4": -79.8, "range": "7.0 kJ/mol, 9% of their mean size", "signs": "agree"}, "entropy_at_298_K_J_mol_K": -146.1, "parting": ["Hf–Cl 2.40 Å, order 0.98", "H–N 1.02 Å, order 0.97"], "forming": ["Hf–N 2.45 Å, order 0.31", "H–Cl 3.14 Å, order 0.00"], "charge_on_the_first_reactants_atoms_e": -0.24}]}], "rates": {"no_saddle": "The methods enter only by the reaction's free energy, so their agreement says nothing of the rate's error.", "°C": [100, 200, 300, 400], "log10_rate_constant_cm3_per_molecule_and_s": {"ωB97M-V": [-22.6, -19.7, -17.8, -16.5], "PW6B95-D3(BJ)": [-23.2, -20.2, -18.3, -16.8], "PBE0-D3(BJ)": [-23.1, -20.2, -18.2, -16.8], "r²SCAN-D4": [-23.2, -20.2, -18.3, -16.9], "CCSD(T)": [-22.4, -19.6, -17.8, -16.4], "range": [0.8, 0.6, 0.5, 0.5]}, "ωB97M-V_log10_chance_per_collision": [-13.3, -10.5, -8.7, -7.4], "ωB97M-V_limited_at_300_°C_by": "the products' parting, so this is only a ceiling, and the need to line up can make the real rate far lower"}, "run_times": ["search over shapes, conformers and spins, with the learned potential OrbMol-v2, 4 runs (2 to 11 atoms): 10 to 57 s each on 4 vCPUs (AMD EPYC).", "ωB97X-D3(BJ) relaxations and vibrations, and single points in four functionals, in PySCF, 2 runs (9 to 11 atoms): 320 to 514 s each on 8 vCPUs (AMD EPYC).", "ωB97X-D3(BJ) relaxations and vibrations, and single points in four functionals, in PySCF, 2 runs (2 to 4 atoms): 8 to 16 s each on 4 vCPUs (AMD EPYC).", "search for a reaction's path, with the learned potential OrbMol-v2 (13 atoms): 209 s on 16 vCPUs (Intel Xeon).", "ωB97X-D3(BJ) single points along a path, in PySCF (13 atoms): 329 s on 8 vCPUs (Intel Xeon).", "ωB97X-D3(BJ) relaxation of a complex, its vibrations, and single points in four functionals, in PySCF (13 atoms): 1,052 s on 8 vCPUs (Intel Xeon).", "CCSD(T) in a triple-zeta basis, and MP2 in that and a quadruple-zeta one, in PySCF (9 atoms): 698 s on 8 vCPUs (AMD EPYC).", "CCSD(T) in a triple-zeta basis, and MP2 in that and a quadruple-zeta one, in PySCF, 2 runs (2 to 4 atoms): 4 to 8 s each on 4 vCPUs (AMD EPYC).", "CCSD(T) in a triple-zeta basis, and MP2 in that and a quadruple-zeta one, in PySCF (11 atoms): 800 s on 16 vCPUs (Intel Xeon)."]}